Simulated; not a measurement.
{"material": "P3₂21 SiO₂(10-10) on Pmc2₁ AlGaN₂(100) [wurtzite (11-20)]", "family": "junctions of semiconductors and insulators", "design": {"substrate": "AlGaN2", "film": "SiO2", "fit": 1}, "method": "One abrupt interface between two stoichiometric slabs in vacuum, at 0 K, with the film strained to the substrate. Indices are on the axes of each space group's standard setting. Each crystal was relaxed beforehand in r²SCAN+rVV10 in VASP. The learned potential PET-MAD ranked its faces and endings, and with D3 chose the arrangement, and but for magnetic metals and some other magnets set the film's thinning and inner displacements and each slab's far face, which DFT holds as they are. r²SCAN+rVV10 in our DFT code (PAW, 480 eV, dipole correction) relaxed up to 6 Å on each side of the interface, and the same atoms of each slab alone, for up to three pairs of endings. The values are those of the pair with the highest work of separation less the cost of its two cuts, which is the potential's less what the bare slabs gain in DFT. That pair's bare film is then compared, by its shape, with a table, made once beforehand, of the substrates that this library's calculations relaxed for the same cut of its face. Here the most like of them lies clearly above the lowest in a cell that tiles this one, of those with no more paired anions. So the film is also started from that lowest slab, strained to fit, and relaxed and run in the same way as the search's. It ends 0.85 J/m² lower, so the work of separation, the film's bare levels and the dipole are that film's. The field that carries the film's band edges to the interface in the joined cell is still fitted with the search's own film. Band edges are those of the unstrained bulk crystals in HSE06, plus any spin–orbit shift, lined up by the atoms' potentials in each slab's middle, and followed to the interface along any field there. The spin–orbit shifts of AlGaN₂ are from r²SCAN in VASP.", "check_against_measurements": {"summary": "The valence offsets were compared with published measurements on 103 pairs, whatever face was measured, and the conduction offsets on 40, many of them derived from measured gaps. They were 0.91 and 0.93 eV off (root mean square). Half of the valence offsets were within 0.38 eV, but 19 missed by over 1 eV, and the worst by 3.9 eV. Sorted afterwards, those with a face that is said to be made neutral by a partly filled plane, or with a warning of a field, did no better than predicting no change, and those with a gap of over 6 eV were about 1.2 eV off. The work and the dipole are unchecked. About a fifth of the library was added after this comparison: most of its magnets, ordered alloys and semimetals, every crystal of over 24 atoms, and those with Pr, Nd or a noble gas.", "properties": {"valence offset": {"bar": "missed, with a mean error in a change of 0.92 eV, against a bar of 0.35 and 1.76 for predicting no change", "least_change_taken_as_resolved": "0.95 eV"}, "conduction offset": {"bar": "missed, with a mean error in a change of 0.70 eV, against a bar of 0.35 and 1.42 for predicting no change", "least_change_taken_as_resolved": "0.95 eV"}}}, "warnings": ["Under this face, AlGaN₂'s ordered cell has planes with unlike shares of Ga and Al, where a random alloy's are alike. So its bare levels and the values belong to this ordering and ending, and needn't be the alloy's.", "AlGaN₂ is a small ordered cell, which stands for a crystal whose mixed atoms are usually disordered. Its gap and band edges may differ from a random one's by a few tenths of an eV.", "Nothing tests how far the two crystals would react in time, or whether this interface could be grown. Other faces, endings or oxygen contents can give very different values."], "caution": "Some of these results are doubtful; see the notes after them.", "substrate": {"formula": "AlGaN2", "space_group": "Pmc2_1", "lattice_lengths_A": [3.141, 5.435, 5.088], "face": "(100)", "cells_in_the_ending": 1, "outer_planes_before_relaxing": "Al₂N₂, Ga₂N₂ at 1.6 Å", "on_the_relaxed_bare_face": "each element's outermost atom lies at a depth of 0.0 Å for N, 0.2 Å for Al and 1.5 Å for Ga", "hse06_gap_eV": 4.39, "r2scan_rvv10_gap_without_spin_orbit_coupling_eV": 3.55, "spin_orbit_coupling_included": true, "bare_ionisation_energy_eV": 6.69, "bare_electron_affinity_eV": 2.3}, "film": {"formula": "SiO2", "space_group": "P3_221", "lattice_lengths_A": [4.874, 4.874, 5.383], "face": "(10-10)", "cells_in_the_ending": 1, "outer_planes_before_relaxing": "O, SiO at 0.7 Å, SiO at 1.2 Å, O at 1.9 Å", "on_the_relaxed_bare_face": "each element's outermost atom lies at a depth of 0.0 Å for O and 1.2 Å for Si", "note": "The lattice lengths are the unstrained crystal's, and the bare levels the strained film's.", "hse06_gap_eV": 7.86, "r2scan_rvv10_gap_without_spin_orbit_coupling_eV": 6.59, "spin_orbit_coupling_included": false, "bare_ionisation_energy_eV": null, "bare_electron_affinity_eV": null}, "fit": "1 cell of SiO₂(10-10) on 1 of AlGaN₂(100), with [1-210] along [001], in 27.7 Å² and 93 atoms; the film is strained by +4.4% and +1.0% in the plane and −1.1% along its normal", "values": {"valence_offset_eV": -2.66, "conduction_offset_eV": 0.82, "work_of_separation_J_per_m2": 2.78, "shortest_distance_across_A": 1.74, "interface_dipole_eV": null, "alignment": "straddling (type I), with the lower conduction edge in AlGaN₂ and the higher valence edge in AlGaN₂"}, "standard_errors": {}, "definitions": {"valence_offset_eV": "The film's valence edge less the substrate's.", "conduction_offset_eV": "The film's conduction edge less the substrate's.", "work_of_separation_J_per_m2": "The energy to part the interface into two relaxed slabs, with the film still strained.", "shortest_distance_across_A": "The shortest distance between an atom of the substrate and one of the film.", "interface_dipole_eV": "How far joining raises the film's levels against the substrate's, from where a common vacuum level puts them."}, "search": ["the learned potential PET-MAD, with D3's dispersion, relaxed 64 placings of 4 pairs of endings, and has a work of separation of 3.67 J/m² for this one, against its own bare slabs", "AlGaN₂ ends, before relaxing and in one cell of its face, in Al₂N₂, Ga₂N₂ at 1.6 Å", "SiO₂ ends, before relaxing and in one cell of its face, in O, SiO at 0.7 Å, SiO at 1.2 Å, O at 1.9 Å", "AlGaN₂'s indices are on its ordered cell's axes, and its (100) is the (11-20) face of its parent wurtzite", "SiO₂ is chiral, and the search may have laid it in either hand"], "other_endings": ["with SiO₂ ending in O, Si at 0.6 Å, O at 1.1 Å, O at 1.7 Å, the search's own cells rank 0.50 J/m² behind in the same DFT, and that pair was taken no further", "with AlGaN₂ ending in Ga₂N₂, Al₂N₂ at 1.6 Å, the search's own cells rank 0.64 J/m² behind in the same DFT, and that pair was taken no further"], "bonding": "shortest distance across 1.74 Å (Si–N, the film's atom first); contacts within 1.17 times their covalent radii and 0.7 Å of both atoms' shortest: Si–N 3.6 per nm² at 1.74 Å, O–Al 7.2 per nm² at 1.76–1.96 Å", "structure": {"cell_A": [[5.088, 0.0, 0.0], [0.0, 5.435, 0.0], [0.0, 0.0, 51.84]], "symbols": "Ga Ga N N Al Al N N Ga Ga N N Al Al N N Ga Ga N N Al Al N N Ga Ga N N Al Al N N Ga Ga N N Al Al N N Ga Ga N N Al Al N N O Si O O O Si Si O O O Si O O O Si Si O O O Si O O O Si Si O O O Si O O O Si Si O O O Si O O O Si Si O O", "substrate_atoms": 48, "positions_from_the_learned_potential_A": [[4.97, 4.7, 6.79], [2.42, 0.74, 6.79], [3.16, 4.48, 6.61], [0.62, 0.95, 6.61], [2.54, 3.6, 8.12], [0.0, 1.84, 8.12], [0.66, 3.59, 8.15], [3.2, 1.85, 8.14], [5.08, 4.53, 9.75], [2.54, 0.91, 9.74], [3.12, 4.48, 9.72], [0.58, 0.95, 9.72], [2.54, 3.62, 11.3], [5.09, 1.82, 11.3], [0.65, 3.58, 11.3], [3.19, 1.85, 11.29], [5.09, 4.52, 12.86], [2.54, 0.92, 12.86], [3.12, 4.49, 12.86], [0.58, 0.94, 12.86], [2.54, 3.62, 14.43], [5.09, 1.82, 14.43], [0.66, 3.58, 14.43], [3.2, 1.85, 14.43], [5.09, 4.52, 16.01], [2.54, 0.92, 16.01], [3.12, 4.49, 16.01], [0.58, 0.94, 16.01], [2.54, 3.62, 17.58], [5.09, 1.82, 17.58], [0.66, 3.58, 17.58], [3.2, 1.85, 17.58], [0.0, 4.52, 19.14], [2.55, 0.92, 19.16], [3.13, 4.5, 19.13], [0.59, 0.94, 19.14], [2.54, 3.63, 20.69], [0.01, 1.82, 20.71], [0.66, 3.58, 20.68], [3.2, 1.86, 20.75], [0.05, 4.49, 22.31], [2.53, 0.91, 22.31], [3.18, 4.52, 22.21], [0.58, 0.92, 22.28], [2.61, 3.69, 23.78], [0.02, 1.88, 23.78], [0.82, 3.49, 23.73], [3.18, 1.83, 24.02], [0.41, 1.93, 45.23], [0.95, 2.9, 44.21], [0.34, 4.34, 43.84], [2.19, 2.62, 43.21], [3.62, 0.43, 42.68], [4.99, 5.06, 42.46], [2.45, 1.41, 42.15], [1.07, 0.61, 41.93], [4.78, 3.88, 41.37], [2.91, 2.09, 40.75], [3.85, 3.28, 40.19], [2.91, 4.47, 39.63], [4.82, 2.66, 39.05], [0.93, 0.36, 38.47], [2.39, 5.13, 38.25], [4.93, 1.46, 37.97], [3.47, 0.8, 37.74], [2.27, 3.93, 37.16], [0.38, 2.11, 36.59], [1.32, 3.3, 36.02], [0.37, 4.48, 35.45], [2.27, 2.66, 34.88], [3.47, 0.36, 34.3], [4.93, 5.13, 34.07], [2.39, 1.46, 33.8], [0.93, 0.8, 33.57], [4.82, 3.93, 32.99], [2.92, 2.11, 32.42], [3.87, 3.3, 31.85], [2.92, 4.48, 31.28], [4.82, 2.66, 30.71], [0.93, 0.36, 30.13], [2.39, 5.13, 29.9], [4.93, 1.46, 29.64], [3.48, 0.79, 29.43], [2.23, 3.98, 28.76], [0.38, 2.12, 28.26], [1.22, 3.37, 27.66], [0.21, 4.53, 27.17], [2.01, 2.86, 26.35], [3.44, 0.83, 26.56], [4.59, 5.27, 25.94], [2.38, 1.52, 25.54], [0.78, 0.84, 25.24], [3.7, 4.5, 24.9]], "relaxed_positions_A": [[4.97, 4.7, 6.79], [2.42, 0.74, 6.79], [3.16, 4.48, 6.61], [0.62, 0.95, 6.61], [2.54, 3.6, 8.12], [0.0, 1.84, 8.12], [0.66, 3.59, 8.15], [3.2, 1.85, 8.14], [5.08, 4.53, 9.75], [2.54, 0.91, 9.74], [3.12, 4.48, 9.72], [0.58, 0.95, 9.72], [2.54, 3.62, 11.3], [5.09, 1.82, 11.3], [0.65, 3.58, 11.3], [3.19, 1.85, 11.29], [5.09, 4.52, 12.86], [2.54, 0.92, 12.86], [3.12, 4.49, 12.86], [0.58, 0.94, 12.86], [2.54, 3.62, 14.43], [5.09, 1.82, 14.43], [0.66, 3.58, 14.43], [3.2, 1.85, 14.43], [5.09, 4.52, 16.01], [2.54, 0.92, 16.01], [3.12, 4.49, 16.01], [0.58, 0.94, 16.01], [2.54, 3.62, 17.58], [5.09, 1.82, 17.58], [0.66, 3.58, 17.58], [3.2, 1.85, 17.58], [0.0, 4.52, 19.14], [2.55, 0.92, 19.15], [3.13, 4.5, 19.13], [0.59, 0.94, 19.15], [2.54, 3.63, 20.69], [0.01, 1.82, 20.71], [0.66, 3.58, 20.69], [3.2, 1.85, 20.76], [0.05, 4.49, 22.32], [2.53, 0.9, 22.31], [3.17, 4.52, 22.22], [0.58, 0.92, 22.29], [2.6, 3.69, 23.78], [0.02, 1.9, 23.79], [0.81, 3.51, 23.76], [3.18, 1.84, 24.03], [0.39, 1.92, 45.24], [0.93, 2.9, 44.23], [0.32, 4.33, 43.85], [2.16, 2.61, 43.22], [3.6, 0.43, 42.69], [4.97, 5.05, 42.47], [2.43, 1.41, 42.16], [1.04, 0.61, 41.94], [4.76, 3.87, 41.38], [2.89, 2.08, 40.77], [3.83, 3.27, 40.2], [2.89, 4.47, 39.64], [4.79, 2.66, 39.07], [0.9, 0.36, 38.49], [2.36, 5.13, 38.26], [4.91, 1.46, 37.98], [3.45, 0.79, 37.76], [2.25, 3.93, 37.17], [0.35, 2.11, 36.6], [1.3, 3.29, 36.03], [0.35, 4.48, 35.47], [2.25, 2.66, 34.89], [3.45, 0.36, 34.31], [4.91, 5.13, 34.09], [2.36, 1.46, 33.81], [0.9, 0.79, 33.58], [4.79, 3.93, 33.0], [2.9, 2.11, 32.43], [3.84, 3.29, 31.86], [2.89, 4.48, 31.29], [4.79, 2.66, 30.72], [0.9, 0.36, 30.14], [2.36, 5.13, 29.91], [4.91, 1.46, 29.64], [3.46, 0.79, 29.44], [2.22, 3.97, 28.78], [0.37, 2.12, 28.27], [1.21, 3.36, 27.67], [0.21, 4.53, 27.18], [2.0, 2.84, 26.38], [3.46, 0.84, 26.57], [4.6, 5.27, 25.94], [2.39, 1.51, 25.55], [0.78, 0.84, 25.26], [3.67, 4.5, 24.92]], "largest_force_eV_per_A": 0.05}, "notes_on_the_results": {"warnings": ["The joined cell has rearranged, moving an atom of O in SiO₂ by 1.3 Å, and another search could end elsewhere.", "Alone, the slab of SiO₂ has rearranged, moving an atom of O by 2.0 Å. Its bare levels are that slab's, and the work is measured against it.", "The joined cell is the search's own, and wasn't started again from the lower bare film, so it may not be the lowest. A lower one would have a higher work, and could have another line-up and dipole.", "The comparison with measurements had each search's own bare slabs and joined cell, so it doesn't test a work that is found this way."], "why_null": "Values of bare_ionisation_energy_eV, bare_electron_affinity_eV and interface_dipole_eV that aren't known to be sound are left out."}, "run_times": ["structure search with the learned potential PET-MAD and D3 (93 atoms): 320 s on 16 vCPUs (AMD EPYC).", "r²SCAN+rVV10 potentials and edges of a bulk crystal in our DFT code, 2 runs (8 to 9 atoms): 5 to 8 s each on 16 vCPUs (AMD EPYC).", "HSE06 band edges of a bulk crystal in our DFT code, 2 runs (8 to 9 atoms): 7 to 16 s each on 16 vCPUs (AMD EPYC).", "r²SCAN+rVV10 relaxation of a slab in our DFT code, 7 runs (45 to 93 atoms): 35 to 283 s each on 16 vCPUs (AMD EPYC, Intel Xeon).", "r²SCAN+rVV10 single point of a slab in our DFT code, 7 runs (45 to 93 atoms): 11 to 96 s each on 16 vCPUs (AMD EPYC, Intel Xeon).", "r²SCAN+rVV10 relaxation of the film that starts from the table's slab in our DFT code (45 atoms): 76 s on 16 vCPUs (Intel Xeon).", "r²SCAN+rVV10 single point of the film that starts from the table's slab in our DFT code (45 atoms): 31 s on 16 vCPUs (Intel Xeon).", "HSE06 band edges of AlGaN₂, at listed points and over the zone, in our DFT code (8 atoms): 20 s on 16 vCPUs (Intel Xeon).", "HSE06 band edges of SiO₂, at listed points and over the zone, in our DFT code (9 atoms): 8 s on 16 vCPUs (AMD EPYC)."]}